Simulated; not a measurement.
{"what": "the Ga 2p XPS line, atom by atom", "series": ["the Ga 2p line in this stack, by the atom's bonds and depth, with typical atoms of the commonest and the most unlike bondings"], "stack": "amorphous Al₂O₃ on amorphous InGaZn₄O₇", "model": "The clean cell has 273 atoms and is 11.0 × 11.0 Å in the plane. It repeats 14 Å of amorphous InGaZn₄O₇ and 11 Å of amorphous Al₂O₃, with no vacuum. The periodic stack has 14 Å of amorphous InGaZn₄O₇ and 11 Å of amorphous Al₂O₃, with two abrupt interfaces and no hydrogen. Both glasses were melted and quenched together, with walls to keep their cations from mixing, on the learned potential NEP89, and then annealed on the learned potential PET-MAD, while a restraint kept the layers from polarising along the normal. This one was chosen from 10 that r²SCAN relaxed, by their energies, gaps, built-in fields and odd coordinations. r²SCAN aged it by keeping whichever of 490 local disturbances lowered it, and relaxed its atoms and its period at a fixed area. The disorder of so small a cell leaves a built-in field of about 0.6 V/nm in the amorphous Al₂O₃, in r²SCAN. It is one model of many possible local structures.", "method": "XPS binding energies by ΔSCF in VASP 6.6.1, with plane waves to 420 eV and PAW potentials, in the screened hybrid HSE06, the meta-GGA r²SCAN and the GGA PBEsol, each self-consistent. A binding energy is the total energy with one core electron taken from one atom, less the ground state's, with the atoms held. The valence electrons relax about the hole. The hole is spherical and has no spin, and the other core electrons are frozen, so there are no multiplets, spin–orbit splittings, satellites or widths. The structures were relaxed beforehand in our DFT code's HSE06. The runs have the one k-point (¼, ¼, ¼). The electron leaves the cell, and the hole's periodic images are removed by this study's own solution of Komsa and Pasquarello's model, with the layers' calculated optical permittivities. That leaves a lone hole at its nearest interface, with the thick layer on each side going on for ever, and with any layer of under 8.5 Å between them as it is. No layer has free carriers. The PAW files are Al_GW, Ga_d, In_d, O and Zn. VASP's warning from BRMIX comes once, as a charged cell's run starts from neutral atoms' densities, and is harmless there. Where mixing didn't settle, a run went on by direct minimisation, and any error from FEXCP is that first try's.", "known_errors": "Against measurements, this study's HSE06 values (r²SCAN's at metals) were off on average by 0.32 eV (28.4%) in 55 shifts of atoms at interfaces or defects (with the right sign in 50 of the 51 of 0.3 eV or more), 0.33 eV (12.1%) in 16 shifts between layers (with the right sign in 16 of the 16 of 0.3 eV or more) and 0.42 eV (42% of a typical shift of 1 eV) in 38 lines counted from another element's or from a metal's Fermi level. Our marks are 25% with nine right signs in ten for each of the first two groups, and 0.5 eV for the third. By those, the first misses. Without GeO₂'s values, whose miss led us to change Ge's PAW file, the first group was 0.29 eV (26.6%) off, and the first misses. 49 more measured values have no calculated one. A measured peak's assignment to a bonding is itself often inferred, and some were measured on another shell, as Ga's and Ge's 3d. Of the shifts in the first two groups, Ga's 6 were 0.39 eV (55%) off, too small. As a test of the frozen core, HSE06's shifts between gas molecules were set against all-electron ΔSCF in PySCF: Ga 2p was, on average over 2 shifts, 0.08 eV (5%) too large. In r²SCAN, a cell of twice the area moved six shifts in three clean stacks by up to 0.04 eV (4% of a shift of 1 eV), and a 4 × 4 mesh of k-points by up to 0.01. A shift between two layers includes this model's interface dipole. Its error can only be judged from the band offsets, which have the functional's own error too.", "conventions": "A shift is positive where the binding energy is higher, and counts from a layer's mean line in the clean stack: Ga 2p from that of the amorphous InGaZn₄O₇. A mean line is that of the layer's regular inner atoms, with their mean initial state and the mean screening of up to three of them. A shift's initial-state part is that of the core's Kohn–Sham level in the ground state, and its final-state part is the rest, which comes from how the hole is screened. Where both layers have an element, each atom's shift counts from the layer in which it lies. No shift between the two layers is given, since this model's interface dipole is probably far from a real stack's. Each binding energy is calculated as a difference from the same line in a gas. A shift uses no measured value. The valence edge of amorphous InGaZn₄O₇ is its bulk's, at the layer's middle in the clean stack, in each functional's own bands, and a crystal's includes spin–orbit coupling. Its distance from this cell's last filled level is our DFT code's, with r²SCAN's for PBEsol. A measurement from the Fermi level is higher by that level's height over the edge. An IAO charge is an atom's charge in our DFT code's intrinsic atomic orbitals, in HSE06, without the hole. Atoms keep their numbers in the clean stack. A depth counts from the plane that divides two layers, which an interface's own atoms can lie on either side of. Interface 1 is amorphous InGaZn₄O₇ under amorphous Al₂O₃. Interface 2 is amorphous InGaZn₄O₇ over amorphous Al₂O₃.", "mean_lines": [{"line": "Ga 2p", "layer": "amorphous InGaZn₄O₇", "inner_atoms": 6, "of_which_a_hole_counts_in_the_mean": 3, "shift_eV": "the zero", "Ga 2p binding energy from the valence edge of amorphous InGaZn₄O₇, less that of gaseous GaCl₃ from the vacuum, eV": {"HSE06": -11.01, "r²SCAN": -10.28, "PBEsol": -10.06}, "standard_deviation_of_their_initial_state_shifts_in_PBEsol_eV": 0.23, "slope_of_the_layer's_initial_state_shifts_along_z_in_PBEsol_eV_per_nm": -0.35, "part of the line that is screening by the other layers, in the continuum model, eV": 0.04}], "atoms_with_a_hole": [{"atom": "Ga8", "place": "3.0 Å into the amorphous InGaZn₄O₇ from interface 1", "bonds_angstrom": {"O91": 1.814, "O249": 1.826, "O96": 1.836, "O78": 1.892}, "iao_charge": 0.93, "Ga 2p shift, eV": {"HSE06": -0.33, "r²SCAN": -0.28, "PBEsol": -0.25}, "parts_of_PBEsol's_shift_eV": {"initial_state": -0.25, "final_state": 0.0}}, {"atom": "Ga9", "place": "1.0 Å into the amorphous InGaZn₄O₇ from interface 1", "bonds_angstrom": {"O247": 1.795, "O258": 1.859, "O77": 1.864, "O237": 1.942, "O104": 2.21}, "iao_charge": 1.06, "Ga 2p shift, eV": {"HSE06": -0.2, "r²SCAN": -0.17, "PBEsol": -0.14}, "parts_of_PBEsol's_shift_eV": {"initial_state": -0.31, "final_state": 0.17}}, {"atom": "Ga4", "place": "at interface 1", "bonds_angstrom": {"O77": 1.832, "O115": 1.867, "O215": 1.904, "O248": 1.949}, "iao_charge": 1.13, "Ga 2p shift, eV": {"HSE06": 0.96, "r²SCAN": 0.96, "PBEsol": 0.9}, "parts_of_PBEsol's_shift_eV": {"initial_state": 0.72, "final_state": 0.18}}, {"atom": "Ga7", "place": "3.0 Å into the amorphous InGaZn₄O₇ from interface 2", "bonds_angstrom": {"O72": 1.827, "O212": 1.86, "O80": 1.876, "O83": 1.881}, "iao_charge": 1.0, "Ga 2p shift, eV": {"HSE06": 0.15, "r²SCAN": 0.14, "PBEsol": 0.13}, "parts_of_PBEsol's_shift_eV": {"initial_state": 0.13, "final_state": 0.0}}, {"atom": "Ga6", "place": "4.6 Å into the amorphous InGaZn₄O₇ from interface 2", "bonds_angstrom": {"O200": 1.841, "O92": 1.877, "O260": 1.981, "O75": 1.982, "O110": 2.008}, "iao_charge": 0.96, "Ga 2p shift, eV": {"HSE06": -0.11, "r²SCAN": -0.11, "PBEsol": -0.1}, "parts_of_PBEsol's_shift_eV": {"initial_state": -0.14, "final_state": 0.04}}, {"atom": "Ga11", "place": "5.9 Å into the amorphous InGaZn₄O₇ from interface 2", "bonds_angstrom": {"O85": 1.879, "O90": 1.923, "O200": 1.941, "O131": 2.019, "O108": 2.119}, "iao_charge": 1.01, "Ga 2p shift, eV": {"HSE06": 0.43, "r²SCAN": 0.39, "PBEsol": 0.35}, "parts_of_PBEsol's_shift_eV": {"initial_state": 0.38, "final_state": -0.03}}], "agreement_of_the_functionals_on_those_shifts": {"margin": 0.1, "all methods": {"on_each_atom's_sign": {"agree": 5, "disagree": 0, "too_close_to_tell": 1}, "on_each_pair's_order": {"agree": 14, "disagree": 0, "too_close_to_tell": 1}}, "r²SCAN against HSE06": {"on_each_atom's_sign": {"agree": 6, "disagree": 0}, "on_each_pair's_order": {"agree": 14, "disagree": 0, "too_close_to_tell": 1}, "mean_difference": 0.005, "mean_absolute_difference_as_percent_of_the_mean_size": 6.0, "mean_absolute_difference_in_changes_between_atoms_as_percent_of_their_mean_size": 6.6}, "PBEsol against HSE06": {"on_each_atom's_sign": {"agree": 5, "disagree": 0, "too_close_to_tell": 1}, "on_each_pair's_order": {"agree": 14, "disagree": 0, "too_close_to_tell": 1}, "mean_difference": -0.00167, "mean_absolute_difference_as_percent_of_the_mean_size": 14.2, "mean_absolute_difference_in_changes_between_atoms_as_percent_of_their_mean_size": 13.8}}, "PBEsol's initial-state shifts of all the Ga atoms, with no hole": [{"layer": "amorphous InGaZn₄O₇", "bonded_to": "four O", "atoms": 7, "mean_eV": 0.14, "range_eV": [-0.25, 0.72]}, {"layer": "amorphous InGaZn₄O₇", "bonded_to": "five O", "atoms": 4, "mean_eV": 0.0, "range_eV": [-0.31, 0.38]}], "median minutes for one hole on 32 CPUs, with each functional starting from the last one's orbitals": {"PBEsol": 9.5, "r²SCAN": 4.9, "HSE06": 46.7}, "run_times": ["single points of the ground state in VASP, in PBEsol, then r²SCAN, then HSE06 (273 atoms): 5,150 s on 32 vCPUs (AMD EPYC).", "single points with a core hole in VASP, in PBEsol, then r²SCAN, then HSE06, 6 runs (273 atoms): 3,215 to 5,903 s each on 32 vCPUs (AMD EPYC, Intel Xeon)."]}